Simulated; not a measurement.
{"series": "Selective deposition: each precursor on a layer of FC₆H₄NH₂ [4-fluoroaniline] on bare Ru(0001)", "what_changes": "the precursor", "about": "These values are gathered from the members' own records, and the series may have further members that aren't given here. A pair of members is compared in the methods that have both. The methods disagree on it if two put it in opposite orders, each by more than any stated margin, and it's otherwise too close to tell if one is within that margin. Signs are counted likewise. A percentage is null where the mean size is within the margin. Agreement between methods doesn't show that they're right.", "quantities": [{"quantity": "the whole precursor's adsorption energy on the full layer, in eV", "methods_and_checks": ["Plane-wave PAW DFT on slabs in the DFT code. Learned potentials proposed the structures, r²SCAN+rVV10 converged them, and any other method is a single point on those. Energies have no zero-point terms. Each member has the fastest of its searched reactions, by transition-state theory at 250 °C and 10 Pa, so the sort can change along the series. A product can fall back until its by-product leaves, or until a further step uses it up, which is assumed to take a second. An H atom that splits off an arriving molecule on a metal is assumed not to return. The layer is one packing in a small periodic cell, on an ideal slab, and a missing molecule repeats in every cell. A real layer has a range of gaps, and boundaries and dirt, and can spread aside to make room. A co-reactant can also change it, as by hydrolysing a silane's remaining ligands. So these numbers don't say whether a real film grows. No barrier in a layer has been checked against a measurement. Forty cases on layers were searched again, from another seed and with twice the effort. In r²SCAN+rVV10, 76 bound states moved by 0.06 eV on average (5% of the binding), and three were lower by 0.2 to 0.9 eV. 126 reactions' tops moved by 0.15 eV (13% of their mean distance from the gas's level): 12 were lower by 0.2 to 1.3 eV, and 14 higher by 0.2 to 1.0. So the fastest rate at 250 °C moved over a hundredfold on 17 of 75 faces. Both searches share their potentials and their rules for sites, and can miss the same path. These are calculated steps on ideal slabs, and no forecast of whether or where a film grows, even where the methods agree. A rule that we built on such steps called 22 of 50 published cases of selective deposition rightly (44%), where always saying “no selectivity” gets 25."], "members": [{"member": "Ru(EtCp)₂ [bis(ethylcyclopentadienyl)ruthenium]", "r²SCAN+rVV10": -0.89, "rev-vdW-DF2": -0.75, "optB88-vdW": -1.01}, {"member": "Ru(tmm)(CO)₃ [tricarbonyl(trimethylenemethane)ruthenium]", "r²SCAN+rVV10": -0.71, "rev-vdW-DF2": -0.56, "optB88-vdW": -0.79}], "agreement": {"margin": 0.1, "all methods": {"on_each_member's_sign": {"agree": 2, "disagree": 0}, "on_each_pair's_order": {"agree": 1, "disagree": 0}}, "rev-vdW-DF2 against r²SCAN+rVV10": {"on_each_member's_sign": {"agree": 2, "disagree": 0}, "on_each_pair's_order": {"agree": 1, "disagree": 0}, "mean_difference": 0.145, "mean_absolute_difference_as_percent_of_the_mean_size": 18.1, "mean_absolute_difference_in_changes_between_members_as_percent_of_their_mean_size": 5.6}, "optB88-vdW against r²SCAN+rVV10": {"on_each_member's_sign": {"agree": 2, "disagree": 0}, "on_each_pair's_order": {"agree": 1, "disagree": 0}, "mean_difference": -0.1, "mean_absolute_difference_as_percent_of_the_mean_size": 12.5, "mean_absolute_difference_in_changes_between_members_as_percent_of_their_mean_size": 22.2}}}, {"quantity": "the energy of the fastest reaction's top on the full layer, from the reactants, in eV", "methods_and_checks": ["Plane-wave PAW DFT on slabs in the DFT code. Learned potentials proposed the structures, r²SCAN+rVV10 converged them, and any other method is a single point on those. Energies have no zero-point terms. Each member has the fastest of its searched reactions, by transition-state theory at 250 °C and 10 Pa, so the sort can change along the series. A product can fall back until its by-product leaves, or until a further step uses it up, which is assumed to take a second. An H atom that splits off an arriving molecule on a metal is assumed not to return. The layer is one packing in a small periodic cell, on an ideal slab, and a missing molecule repeats in every cell. A real layer has a range of gaps, and boundaries and dirt, and can spread aside to make room. A co-reactant can also change it, as by hydrolysing a silane's remaining ligands. So these numbers don't say whether a real film grows. No barrier in a layer has been checked against a measurement. Forty cases on layers were searched again, from another seed and with twice the effort. In r²SCAN+rVV10, 76 bound states moved by 0.06 eV on average (5% of the binding), and three were lower by 0.2 to 0.9 eV. 126 reactions' tops moved by 0.15 eV (13% of their mean distance from the gas's level): 12 were lower by 0.2 to 1.3 eV, and 14 higher by 0.2 to 1.0. So the fastest rate at 250 °C moved over a hundredfold on 17 of 75 faces. Both searches share their potentials and their rules for sites, and can miss the same path. These are calculated steps on ideal slabs, and no forecast of whether or where a film grows, even where the methods agree. A rule that we built on such steps called 22 of 50 published cases of selective deposition rightly (44%), where always saying “no selectivity” gets 25."], "members": [{"member": "Ru(EtCp)₂ [bis(ethylcyclopentadienyl)ruthenium]", "note": "Ru(EtCp)₂ → C₁₄H₁₇Ru* + H*, by C–H scission.", "r²SCAN+rVV10": 0.48, "rev-vdW-DF2": 0.69, "optB88-vdW": 0.47}, {"member": "Ru(tmm)(CO)₃ [tricarbonyl(trimethylenemethane)ruthenium]", "note": "Ru(tmm)(CO)₃ → C₇H₅O₃Ru* + H*, by C–H scission.", "r²SCAN+rVV10": 0.84, "rev-vdW-DF2": 1.08, "optB88-vdW": 1.0}], "agreement": {"margin": 0.1, "all methods": {"on_each_member's_sign": {"agree": 2, "disagree": 0}, "on_each_pair's_order": {"agree": 1, "disagree": 0}}, "rev-vdW-DF2 against r²SCAN+rVV10": {"on_each_member's_sign": {"agree": 2, "disagree": 0}, "on_each_pair's_order": {"agree": 1, "disagree": 0}, "mean_difference": 0.225, "mean_absolute_difference_as_percent_of_the_mean_size": 34.1, "mean_absolute_difference_in_changes_between_members_as_percent_of_their_mean_size": 8.3}, "optB88-vdW against r²SCAN+rVV10": {"on_each_member's_sign": {"agree": 2, "disagree": 0}, "on_each_pair's_order": {"agree": 1, "disagree": 0}, "mean_difference": 0.075, "mean_absolute_difference_as_percent_of_the_mean_size": 12.9, "mean_absolute_difference_in_changes_between_members_as_percent_of_their_mean_size": 47.2}}}, {"quantity": "the whole precursor's adsorption energy on the layer with one molecule missing, in eV", "methods_and_checks": ["Plane-wave PAW DFT on slabs in the DFT code. Learned potentials proposed the structures, r²SCAN+rVV10 converged them, and any other method is a single point on those. Energies have no zero-point terms. Each member has the fastest of its searched reactions, by transition-state theory at 250 °C and 10 Pa, so the sort can change along the series. A product can fall back until its by-product leaves, or until a further step uses it up, which is assumed to take a second. An H atom that splits off an arriving molecule on a metal is assumed not to return. The layer is one packing in a small periodic cell, on an ideal slab, and a missing molecule repeats in every cell. A real layer has a range of gaps, and boundaries and dirt, and can spread aside to make room. A co-reactant can also change it, as by hydrolysing a silane's remaining ligands. So these numbers don't say whether a real film grows. No barrier in a layer has been checked against a measurement. Forty cases on layers were searched again, from another seed and with twice the effort. In r²SCAN+rVV10, 76 bound states moved by 0.06 eV on average (5% of the binding), and three were lower by 0.2 to 0.9 eV. 126 reactions' tops moved by 0.15 eV (13% of their mean distance from the gas's level): 12 were lower by 0.2 to 1.3 eV, and 14 higher by 0.2 to 1.0. So the fastest rate at 250 °C moved over a hundredfold on 17 of 75 faces. Both searches share their potentials and their rules for sites, and can miss the same path. These are calculated steps on ideal slabs, and no forecast of whether or where a film grows, even where the methods agree. A rule that we built on such steps called 22 of 50 published cases of selective deposition rightly (44%), where always saying “no selectivity” gets 25."], "members": [{"member": "Ru(EtCp)₂ [bis(ethylcyclopentadienyl)ruthenium]", "r²SCAN+rVV10": -1.09, "rev-vdW-DF2": -0.87, "optB88-vdW": -1.18}, {"member": "Ru(tmm)(CO)₃ [tricarbonyl(trimethylenemethane)ruthenium]", "note": "It binds more strongly beyond a barrier to its entry.", "r²SCAN+rVV10": -0.56, "rev-vdW-DF2": -0.21, "optB88-vdW": -0.26}], "agreement": {"margin": 0.1, "all methods": {"on_each_member's_sign": {"agree": 2, "disagree": 0}, "on_each_pair's_order": {"agree": 1, "disagree": 0}}, "rev-vdW-DF2 against r²SCAN+rVV10": {"on_each_member's_sign": {"agree": 2, "disagree": 0}, "on_each_pair's_order": {"agree": 1, "disagree": 0}, "mean_difference": 0.285, "mean_absolute_difference_as_percent_of_the_mean_size": 34.5, "mean_absolute_difference_in_changes_between_members_as_percent_of_their_mean_size": 24.5}, "optB88-vdW against r²SCAN+rVV10": {"on_each_member's_sign": {"agree": 2, "disagree": 0}, "on_each_pair's_order": {"agree": 1, "disagree": 0}, "mean_difference": 0.105, "mean_absolute_difference_as_percent_of_the_mean_size": 23.6, "mean_absolute_difference_in_changes_between_members_as_percent_of_their_mean_size": 73.6}}}, {"quantity": "the energy of the fastest reaction's top on the layer with one molecule missing, from the reactants, in eV", "methods_and_checks": ["Plane-wave PAW DFT on slabs in the DFT code. Learned potentials proposed the structures, r²SCAN+rVV10 converged them, and any other method is a single point on those. Energies have no zero-point terms. Each member has the fastest of its searched reactions, by transition-state theory at 250 °C and 10 Pa, so the sort can change along the series. A product can fall back until its by-product leaves, or until a further step uses it up, which is assumed to take a second. An H atom that splits off an arriving molecule on a metal is assumed not to return. The layer is one packing in a small periodic cell, on an ideal slab, and a missing molecule repeats in every cell. A real layer has a range of gaps, and boundaries and dirt, and can spread aside to make room. A co-reactant can also change it, as by hydrolysing a silane's remaining ligands. So these numbers don't say whether a real film grows. No barrier in a layer has been checked against a measurement. Forty cases on layers were searched again, from another seed and with twice the effort. In r²SCAN+rVV10, 76 bound states moved by 0.06 eV on average (5% of the binding), and three were lower by 0.2 to 0.9 eV. 126 reactions' tops moved by 0.15 eV (13% of their mean distance from the gas's level): 12 were lower by 0.2 to 1.3 eV, and 14 higher by 0.2 to 1.0. So the fastest rate at 250 °C moved over a hundredfold on 17 of 75 faces. Both searches share their potentials and their rules for sites, and can miss the same path. These are calculated steps on ideal slabs, and no forecast of whether or where a film grows, even where the methods agree. A rule that we built on such steps called 22 of 50 published cases of selective deposition rightly (44%), where always saying “no selectivity” gets 25."], "members": [{"member": "Ru(EtCp)₂ [bis(ethylcyclopentadienyl)ruthenium]", "note": "Ru(EtCp)₂ → C₁₄H₁₇Ru* + H*, by C–H scission.", "r²SCAN+rVV10": -0.45, "rev-vdW-DF2": -0.12, "optB88-vdW": -0.29}, {"member": "Ru(tmm)(CO)₃ [tricarbonyl(trimethylenemethane)ruthenium]", "note": "Ru(tmm)(CO)₃ → Ru(tmm)(CO)₂* + CO*. Its top is a constrained structure, and no saddle.", "r²SCAN+rVV10": -0.28, "rev-vdW-DF2": 0.06, "optB88-vdW": -0.19}], "agreement": {"margin": 0.1, "all methods": {"on_each_member's_sign": {"agree": 1, "disagree": 0, "too_close_to_tell": 1}, "on_each_pair's_order": {"agree": 0, "disagree": 0, "too_close_to_tell": 1}}, "rev-vdW-DF2 against r²SCAN+rVV10": {"on_each_member's_sign": {"agree": 1, "disagree": 0, "too_close_to_tell": 1}, "on_each_pair's_order": {"agree": 1, "disagree": 0}, "mean_difference": 0.335, "mean_absolute_difference_as_percent_of_the_mean_size": 91.8, "mean_absolute_difference_in_changes_between_members_as_percent_of_their_mean_size": 5.9}, "optB88-vdW against r²SCAN+rVV10": {"on_each_member's_sign": {"agree": 2, "disagree": 0}, "on_each_pair's_order": {"agree": 0, "disagree": 0, "too_close_to_tell": 1}, "mean_difference": 0.125, "mean_absolute_difference_as_percent_of_the_mean_size": 34.2, "mean_absolute_difference_in_changes_between_members_as_percent_of_their_mean_size": 41.2}}}]}